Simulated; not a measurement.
{"series": "Reactions of MoO2(acac)2, by its Mo–O, at models of a dielectric's sites", "what_changes": "the site", "about": "These values are gathered from the members' own records, and the series may have further members that aren't given here. A pair of members is compared in the methods that have both. The methods disagree on it if two put it in opposite orders, each by more than any stated margin, and it's otherwise too close to tell if one is within that margin. Signs are counted likewise. A percentage is null where the mean size is within the margin. Agreement between methods doesn't show that they're right.", "quantities": [{"quantity": "the reaction's enthalpy at 298 K, in kJ/mol", "methods_and_checks": ["Single points in def2-TZVPD in PySCF, on ωB97X-D3(BJ) structures (or in a few cases ωB97X-V's) that the learned potential OrbMol-v2 proposed, with harmonic thermal terms. Each is one reaction of free molecules in the gas, which was listed by rule, and the pair may react faster in another way. Against measurements on small molecules, ωB97M-V missed three of our five marks. Its reaction enthalpies are off by 7 kJ/mol on average (8%) in 27 cases with no transition metal, which passed, and by 20 (24%) in 14 with one, which missed. Its 16 rates of abstraction are off threefold on average, which passed. Its 12 other rates are off twentyfold, and their changes between like cases by 106%, which missed. The worst are its only two of transition metals: Ti(NMe2)4 with NH3 is ten million times too slow, for no known reason, and Fe(CO)4 with H2, which changes spin, 20,000 times too fast. Its 20 activation energies are off by 7 kJ/mol (42%), which missed. In that order CCSD(T), which lacks that Ti case, is off by 6%, 16%, elevenfold, eightfold and 21%. Four more cases have no calculated rate. Nearly all the rates are of silanes and germanes, and none is of Mo, W, Ru, Rh or Ir, nor of an exchange between centres, a silylation, an addition to an oxo or a transfer of O. The second reactant is a small molecule that stands for one site of a surface, and its other groups only cap the bonds that would go on into the solid. It's free in the gas, so it lacks the solid's stiffness, crowding and neighbouring sites, and a cap that bends round and binds can set a value or a trend. Each molecule is taken as a monomer, though some dimerise, as many of Al's do. No site's model was checked against a measurement on a surface. So a small difference between two sites may be chance."], "members": [{"member": "a K centre, which is a threefold Si with an unpaired electron (silicon nitride, as Si(NH2)3): MoO2(acac)2 + Si(NH2)3 → MoO(acac)2 + Si(O)(NH2)3 (acac is acetylacetonate, C5H7O2)", "note": "The pair has a bound form at -380 kJ/mol in ωB97M-V, far under both the free reactants and the products. Unless only a cap holds that, the molecule may stay on the site instead, or react in another way. Its own record has other doubts.", "ωB97M-V": -21.8, "PW6B95-D3(BJ)": 7.6, "PBE0-D3(BJ)": 25.5, "r²SCAN-D4": 81.3}, {"member": "a hydride on nitride (silicon nitride, as SiH(NH2)3), at its Si–H: MoO2(acac)2 + SiH(NH2)3 → MoH(O)(OSi(NH2)3)(acac)2 (acac is acetylacetonate, C5H7O2)", "note": "Its own record has doubts.", "ωB97M-V": -49.3, "PW6B95-D3(BJ)": -41.1, "PBE0-D3(BJ)": -37.3, "r²SCAN-D4": -35.9}, {"member": "a phenolic hydroxyl (an oxidised carbon mask, or a resist, as C6H5OH), at its H–OC6H5: MoO2(acac)2 + C6H5OH → MoO(OC6H5)(acac)2(OH) (acac is acetylacetonate, C5H7O2)", "ωB97M-V": 8.4, "PW6B95-D3(BJ)": 4.3, "PBE0-D3(BJ)": -1.6, "r²SCAN-D4": -8.6}, {"member": "a silazane ring of two Si (silicon nitride, as cyclo[NHSiH2NHSiH2]), at its H–cyclo[NSiH2NHSiH2]: MoO2(acac)2 + cyclo[NHSiH2NHSiH2] → MoO(cyclo[NSiH2NHSiH2])(acac)2(OH) (acac is acetylacetonate, C5H7O2)", "note": "Its own record has doubts.", "ωB97M-V": 21.1, "PW6B95-D3(BJ)": 14.4, "PBE0-D3(BJ)": 6.8, "r²SCAN-D4": 7.1}, {"member": "an imide bridge (silicon nitride, as SiH3NHSiH3), at its H–N(SiH3)2: MoO2(acac)2 + SiH3NHSiH3 → MoO(N(SiH3)2)(acac)2(OH) (acac is acetylacetonate, C5H7O2)", "note": "Its own record has doubts.", "ωB97M-V": 34.8, "PW6B95-D3(BJ)": 31.0, "PBE0-D3(BJ)": 27.6, "r²SCAN-D4": 22.4}], "agreement": {"margin": 4.0, "all methods": {"on_each_member's_sign": {"agree": 3, "disagree": 2}, "on_each_pair's_order": {"agree": 7, "disagree": 3}}, "PW6B95-D3(BJ) against ωB97M-V": {"on_each_member's_sign": {"agree": 4, "disagree": 1}, "on_each_pair's_order": {"agree": 9, "disagree": 0, "too_close_to_tell": 1}, "mean_difference": 4.6, "mean_absolute_difference_as_percent_of_the_mean_size": 38.6, "mean_absolute_difference_in_changes_between_members_as_percent_of_their_mean_size": 40.0}, "PBE0-D3(BJ) against ωB97M-V": {"on_each_member's_sign": {"agree": 3, "disagree": 1, "too_close_to_tell": 1}, "on_each_pair's_order": {"agree": 7, "disagree": 2, "too_close_to_tell": 1}, "mean_difference": 5.56, "mean_absolute_difference_as_percent_of_the_mean_size": 67.1, "mean_absolute_difference_in_changes_between_members_as_percent_of_their_mean_size": 68.8}, "r²SCAN-D4 against ωB97M-V": {"on_each_member's_sign": {"agree": 3, "disagree": 2}, "on_each_pair's_order": {"agree": 7, "disagree": 3}, "mean_difference": 14.6, "mean_absolute_difference_as_percent_of_the_mean_size": 118.1, "mean_absolute_difference_in_changes_between_members_as_percent_of_their_mean_size": 126.8}}}, {"quantity": "the enthalpy of the fastest path's highest saddle over the free reactants at 298 K, in kJ/mol", "methods_and_checks": ["Single points in def2-TZVPD in PySCF, on ωB97X-D3(BJ) structures (or in a few cases ωB97X-V's) that the learned potential OrbMol-v2 proposed, with harmonic thermal terms. Each is one reaction of free molecules in the gas, which was listed by rule, and the pair may react faster in another way. Against measurements on small molecules, ωB97M-V missed three of our five marks. Its reaction enthalpies are off by 7 kJ/mol on average (8%) in 27 cases with no transition metal, which passed, and by 20 (24%) in 14 with one, which missed. Its 16 rates of abstraction are off threefold on average, which passed. Its 12 other rates are off twentyfold, and their changes between like cases by 106%, which missed. The worst are its only two of transition metals: Ti(NMe2)4 with NH3 is ten million times too slow, for no known reason, and Fe(CO)4 with H2, which changes spin, 20,000 times too fast. Its 20 activation energies are off by 7 kJ/mol (42%), which missed. In that order CCSD(T), which lacks that Ti case, is off by 6%, 16%, elevenfold, eightfold and 21%. Four more cases have no calculated rate. Nearly all the rates are of silanes and germanes, and none is of Mo, W, Ru, Rh or Ir, nor of an exchange between centres, a silylation, an addition to an oxo or a transfer of O. The second reactant is a small molecule that stands for one site of a surface, and its other groups only cap the bonds that would go on into the solid. It's free in the gas, so it lacks the solid's stiffness, crowding and neighbouring sites, and a cap that bends round and binds can set a value or a trend. Each molecule is taken as a monomer, though some dimerise, as many of Al's do. No site's model was checked against a measurement on a surface. So a small difference between two sites may be chance."], "members": [{"member": "a hydride on nitride (silicon nitride, as SiH(NH2)3), at its Si–H: MoO2(acac)2 + SiH(NH2)3 → MoH(O)(OSi(NH2)3)(acac)2 (acac is acetylacetonate, C5H7O2)", "note": "Its own record has doubts.", "ωB97M-V": 82.0, "PW6B95-D3(BJ)": 73.5, "PBE0-D3(BJ)": 76.8, "r²SCAN-D4": 62.7}, {"member": "a phenolic hydroxyl (an oxidised carbon mask, or a resist, as C6H5OH), at its H–OC6H5: MoO2(acac)2 + C6H5OH → MoO(OC6H5)(acac)2(OH) (acac is acetylacetonate, C5H7O2)", "ωB97M-V": 88.0, "PW6B95-D3(BJ)": 88.5, "PBE0-D3(BJ)": 85.2, "r²SCAN-D4": 62.9}, {"member": "a silazane ring of two Si (silicon nitride, as cyclo[NHSiH2NHSiH2]), at its H–cyclo[NSiH2NHSiH2]: MoO2(acac)2 + cyclo[NHSiH2NHSiH2] → MoO(cyclo[NSiH2NHSiH2])(acac)2(OH) (acac is acetylacetonate, C5H7O2)", "note": "Its own record has doubts.", "ωB97M-V": 124.0, "PW6B95-D3(BJ)": 121.2, "PBE0-D3(BJ)": 116.8, "r²SCAN-D4": 103.2}, {"member": "an imide bridge (silicon nitride, as SiH3NHSiH3), at its H–N(SiH3)2: MoO2(acac)2 + SiH3NHSiH3 → MoO(N(SiH3)2)(acac)2(OH) (acac is acetylacetonate, C5H7O2)", "note": "Its own record has doubts.", "ωB97M-V": 121.5, "PW6B95-D3(BJ)": 116.9, "PBE0-D3(BJ)": 112.9, "r²SCAN-D4": 96.4}], "agreement": {"margin": 4.0, "all methods": {"on_each_member's_sign": {"agree": 4, "disagree": 0}, "on_each_pair's_order": {"agree": 4, "disagree": 0, "too_close_to_tell": 2}}, "PW6B95-D3(BJ) against ωB97M-V": {"on_each_member's_sign": {"agree": 4, "disagree": 0}, "on_each_pair's_order": {"agree": 5, "disagree": 0, "too_close_to_tell": 1}, "mean_difference": -3.85, "mean_absolute_difference_as_percent_of_the_mean_size": 3.9, "mean_absolute_difference_in_changes_between_members_as_percent_of_their_mean_size": 18.1}, "PBE0-D3(BJ) against ωB97M-V": {"on_each_member's_sign": {"agree": 4, "disagree": 0}, "on_each_pair's_order": {"agree": 5, "disagree": 0, "too_close_to_tell": 1}, "mean_difference": -5.95, "mean_absolute_difference_as_percent_of_the_mean_size": 5.7, "mean_absolute_difference_in_changes_between_members_as_percent_of_their_mean_size": 12.2}, "r²SCAN-D4 against ωB97M-V": {"on_each_member's_sign": {"agree": 4, "disagree": 0}, "on_each_pair's_order": {"agree": 4, "disagree": 0, "too_close_to_tell": 2}, "mean_difference": -22.6, "mean_absolute_difference_as_percent_of_the_mean_size": 21.7, "mean_absolute_difference_in_changes_between_members_as_percent_of_their_mean_size": 13.6}}}]}